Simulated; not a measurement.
{"material": "P-6m2 MoC(11-20) on R-3c AlF₃(10-11)", "family": "metals on semiconductors and insulators", "design": {"substrate": "AlF3", "film": "MoC", "fit": 1}, "method": "One abrupt interface between two stoichiometric slabs in vacuum, at 0 K, with the film strained to the substrate. Indices are on the axes of each space group's standard setting. Each crystal was relaxed beforehand in r²SCAN+rVV10 in VASP. The learned potential PET-MAD ranked its faces and endings, and with D3 chose the arrangement, and but for magnetic metals and some other magnets set the film's thinning and inner displacements and each slab's far face, which DFT holds as they are. r²SCAN+rVV10 in our DFT code (PAW, 480 eV, dipole correction) relaxed up to 6 Å on each side of the interface, and the same atoms of each slab alone, for up to three pairs of endings. The values are those of the pair with the highest work of separation less the cost of its two cuts, which is the potential's less what the bare slabs gain in DFT. Band edges are those of the unstrained bulk crystals in HSE06, plus any spin–orbit shift from r²SCAN in VASP, lined up by the atoms' potentials in each slab's middle, and followed to the interface along any field there.", "check_against_measurements": {"summary": "The barriers were compared with published measurements on 249 pairs, whatever face was measured and with a pair's two barriers related by its measured gap, and were 0.45 eV off for electrons and 0.53 for holes (root mean square), with the largest misses on wide gaps. Their differences between two substrates under one metal beat predicting none, though for electrons only narrowly without the gaps of over 5 eV, but those between two metals on one substrate didn't: they were 0.44 eV off against 0.38, though 70% of those measured at 0.2 eV or more had the right sign. The works were compared with those of 62 pairs, mostly from liquid drops on ceramics or glass and then raised by 28% (the median by which the solid metals' calculated surface energies exceed their liquids' measured surface tensions), and were 0.76 J/m² too high on average, most of all on nitrides, SiC and diamond, and their differences were worse than predicting none (1.04 against 0.54 J/m²). The dipole is unchecked. Where two metals' barriers were calculated to differ by 0.65 eV or more, the measured difference was typically a third of that, so a ranking of metals is the calculation's, and may not hold in real contacts. The 25 electron barriers that were calculated at 0.6 eV or less, with 1.5 eV or more for holes, were 0.5 eV too low on average. About a fifth of the library was added after this comparison: most of its magnets, ordered alloys and semimetals, every crystal of over 24 atoms, and those with Pr, Nd or a noble gas. Eleven electron barriers with those metals, seven of them Cr's, were then 0.77 eV off, or 0.43 without Cr on BN, which was 2.2 eV too low. Three more were stopped unfinished.", "properties": {"electron barrier": {"bar": "missed, with an error in a change of substrate of 0.63 eV, against a bar of 0.40 and 1.31 for predicting no change", "least_change_taken_as_resolved": "0.65 eV"}, "hole barrier": {"bar": "missed, with an error in a change of substrate of 0.80 eV, against a bar of 0.40 and 1.71 for predicting no change", "least_change_taken_as_resolved": "0.8 eV"}}, "failed": {"a barrier's change between two metals on one substrate": "an error of 0.44 eV, against a bar of 0.40 and 0.38 for predicting no change", "work of separation": "an error in a change of 1.04 J/m², against a bar of 0.45 and 0.54 for predicting no change"}}, "known_limit": "Against measurements of liquid metals on crystals with a gap, this method's works of separation did worse than predicting no change. They are those of ideal, clean faces, and can be many times the measured ones, above all on diamond, SiC and nitrides. Our DFT code often warns that a k-mesh, which is shifted off Γ, lacks the crystal's symmetry. For 107 bulk crystals with that warning, the HSE06 gaps were within 0.1 eV of VASP's. Its effect on the slabs is untested.", "warnings": ["Nothing tests how far the two crystals would react in time, or whether this interface could be grown. Other faces, endings or oxygen contents can give very different values."], "caution": "Some of these results are doubtful; see the notes after them.", "substrate": {"formula": "AlF3", "space_group": "R-3c", "lattice_lengths_A": [4.795, 4.795, 12.48], "face": "(10-11)", "cells_in_the_ending": 2, "outer_planes_before_relaxing": "F, F₂ at 0.4 Å, Al₂ at 1.0 Å, F₂ at 1.6 Å", "on_the_relaxed_bare_face": "each element's outermost atom lies at a depth of 0.0 Å for F and 1.5 Å for Al", "hse06_gap_eV": 10.75, "r2scan_rvv10_gap_without_spin_orbit_coupling_eV": 9.22, "spin_orbit_coupling_included": false, "bare_ionisation_energy_eV": 14.06, "bare_electron_affinity_eV": 3.31}, "film": {"formula": "MoC", "space_group": "P-6m2", "lattice_lengths_A": [2.909, 2.909, 2.82], "face": "(11-20)", "cells_in_the_ending": 1, "outer_planes_before_relaxing": "MoC, MoC at 1.5 Å, MoC at 2.9 Å", "on_the_relaxed_bare_face": "each element's outermost atom lies at a depth of 0.0 Å for Mo and 0.1 Å for C", "note": "The lattice lengths are the unstrained crystal's, and the bare levels the strained film's.", "bare_work_function_eV": 4.29}, "fit": "3 cells of MoC(11-20) on 2 of AlF₃(10-11), with [1-100] along [01-1-1], in 42.0 Å² and 128 atoms; the film is strained by +1.7% and −3.0% in the plane and +0.4% along its normal", "values": {"electron_barrier_eV": 3.31, "hole_barrier_eV": 7.44, "work_of_separation_J_per_m2": 0.94, "shortest_distance_across_A": 2.18, "interface_dipole_eV": -2.33}, "standard_errors": {}, "definitions": {"electron_barrier_eV": "The substrate's conduction edge less the Fermi level.", "hole_barrier_eV": "The Fermi level less the substrate's valence edge.", "work_of_separation_J_per_m2": "The energy to part the interface into two relaxed slabs, with the film still strained.", "shortest_distance_across_A": "The shortest distance between an atom of the substrate and one of the film.", "interface_dipole_eV": "How far joining raises the film's levels against the substrate's, from where a common vacuum level puts them."}, "search": ["the learned potential PET-MAD, with D3's dispersion, relaxed 32 placings, and has a work of separation of 1.02 J/m² for this one", "AlF₃(10-11) is made neutral by a partly filled outer plane, and ends, before relaxing and in 2 cells of its face, in F, F₂ at 0.4 Å, Al₂ at 1.0 Å, F₂ at 1.6 Å", "MoC ends, before relaxing and in one cell of its face, in MoC, MoC at 1.5 Å, MoC at 2.9 Å"], "other_endings": [], "bonding": "shortest distance across 2.18 Å (Mo–F, the film's atom first); contacts within 1.17 times their covalent radii and 0.7 Å of both atoms' shortest: Mo–F 7.1 per nm² at 2.18–2.19 Å, C–Al 2.4 per nm² at 2.20 Å, Mo–Al 2.4 per nm² at 2.84 Å", "structure": {"cell_A": [[-2.398, 4.384, 0.0], [-7.193, -4.384, 0.0], [0.0, 0.0, 44.8]], "symbols": "F F F Al Al F F F F F F Al Al F F F F F F Al Al F F F F F F Al Al F F F F F F Al Al F F F F F F Al Al F F F F F F Al Al F F F F F F Al Al F F F F F F Al Al F F F F F F Al Al F F F Mo C Mo C Mo C Mo C Mo C Mo C Mo C Mo C Mo C Mo C Mo C Mo C Mo C Mo C Mo C Mo C Mo C Mo C Mo C Mo C Mo C Mo C Mo C Mo C", "substrate_atoms": 80, "positions_from_the_learned_potential_A": [[-0.26, 0.2, 6.54], [-2.26, 1.26, 7.82], [-4.74, 0.97, 6.63], [-0.45, 0.78, 8.06], [-4.09, 0.77, 8.11], [-8.36, 0.07, 8.64], [-3.38, -0.69, 8.67], [-7.07, -2.06, 8.63], [-4.14, 2.03, 9.27], [-1.02, -0.01, 9.54], [-5.74, 0.1, 9.07], [-2.39, -0.95, 10.17], [-7.22, -0.69, 9.8], [-3.78, -1.84, 10.69], [-8.62, -1.73, 10.59], [-7.65, 0.57, 10.99], [-2.92, 0.54, 11.03], [-6.19, -1.5, 11.14], [-3.84, 2.89, 11.54], [-4.83, -2.39, 12.0], [-2.37, 1.99, 12.0], [-5.75, 1.09, 12.59], [-0.96, 1.09, 12.59], [-4.31, -0.97, 12.99], [-1.91, 3.41, 12.99], [-5.75, -3.03, 13.39], [-3.35, 1.35, 13.39], [-7.19, -3.93, 13.97], [-4.8, 0.45, 13.97], [-1.44, -0.45, 14.56], [-6.24, -0.45, 14.56], [-5.28, 1.87, 14.96], [-7.68, -2.51, 14.96], [-3.84, -0.19, 15.36], [-8.63, -0.19, 15.36], [-2.4, -1.09, 15.94], [-7.19, -1.09, 15.94], [-3.35, 2.4, 16.53], [-5.75, -1.99, 16.53], [-1.91, 0.34, 16.93], [-6.71, 0.34, 16.93], [-3.35, -1.72, 17.33], [-8.15, -1.72, 17.33], [-4.8, -2.62, 17.92], [-2.4, 1.76, 17.92], [-6.24, -3.52, 18.5], [-3.84, 0.86, 18.5], [-2.88, 3.19, 18.9], [-5.28, -1.2, 18.9], [-1.44, 1.13, 19.3], [-6.24, 1.13, 19.3], [-7.19, -4.16, 19.89], [-4.8, 0.23, 19.89], [-8.15, -0.68, 20.47], [-3.35, -0.68, 20.47], [-6.71, -2.74, 20.87], [-4.31, 1.65, 20.87], [-0.97, -0.39, 21.3], [-5.73, -0.42, 21.29], [-2.41, -1.31, 21.83], [-7.18, -1.31, 21.85], [-3.79, -2.29, 22.5], [-1.5, 2.23, 22.4], [-7.58, 0.1, 22.91], [-2.99, 0.11, 22.81], [-6.23, -1.97, 23.25], [-3.87, 2.47, 23.28], [-4.77, -2.81, 23.89], [-2.45, 1.51, 23.74], [-5.82, 0.72, 24.87], [-0.95, 0.59, 24.1], [-4.25, -1.3, 24.74], [-1.84, 2.86, 24.81], [-8.21, 0.8, 25.16], [-3.29, 0.91, 25.27], [-0.16, -0.08, 25.47], [-4.66, 0.02, 26.04], [-1.59, -0.96, 26.04], [-5.29, -1.46, 26.77], [-7.62, -3.22, 26.65], [-5.5, -0.51, 38.26], [-5.97, -2.49, 38.15], [-4.3, -2.61, 36.9], [-7.12, -0.43, 36.9], [-5.5, -0.44, 35.44], [-5.89, -2.63, 35.43], [-6.69, 1.76, 33.99], [-7.09, -0.44, 33.98], [-5.49, -0.43, 32.51], [-5.89, -2.63, 32.53], [-6.69, 1.76, 31.07], [-7.08, -0.42, 31.08], [-5.49, -0.42, 29.61], [-5.9, -2.6, 29.64], [-6.7, 1.69, 28.21], [-7.19, -0.27, 28.39], [-7.89, -1.97, 38.26], [-1.17, 0.43, 38.15], [-6.7, -4.07, 36.9], [-2.32, 2.49, 36.9], [-7.9, -1.9, 35.44], [-1.09, 0.29, 35.43], [-9.09, 0.3, 33.99], [-2.3, 2.48, 33.98], [-7.89, -1.89, 32.51], [-1.11, 0.29, 32.53], [-6.7, -4.08, 31.09], [-2.32, 2.47, 31.07], [-7.9, -1.86, 29.66], [-1.16, 0.26, 29.62], [-9.08, 0.26, 28.33], [-2.34, 2.64, 28.36], [-3.1, 0.95, 38.26], [-3.57, -1.03, 38.15], [-1.9, -1.14, 36.9], [-4.72, 1.03, 36.9], [-3.1, 1.02, 35.44], [-3.49, -1.17, 35.43], [-4.29, 3.22, 33.99], [-4.69, 1.02, 33.98], [-3.1, 1.02, 32.5], [-3.49, -1.17, 32.52], [-4.31, 3.21, 31.07], [-4.68, 1.02, 31.03], [-3.12, 1.03, 29.55], [-3.47, -1.21, 29.55], [-4.25, 3.14, 28.18], [-4.72, 1.0, 27.99]], "relaxed_positions_A": [[-0.26, 0.2, 6.54], [-2.26, 1.26, 7.82], [-4.74, 0.97, 6.63], [-0.45, 0.78, 8.06], [-4.09, 0.77, 8.11], [-8.36, 0.07, 8.64], [-3.38, -0.69, 8.67], [-7.07, -2.06, 8.63], [-4.14, 2.03, 9.27], [-1.02, -0.01, 9.54], [-5.74, 0.1, 9.07], [-2.39, -0.95, 10.17], [-7.22, -0.69, 9.8], [-3.78, -1.84, 10.69], [-8.62, -1.73, 10.59], [-7.65, 0.57, 10.99], [-2.92, 0.54, 11.03], [-6.19, -1.5, 11.14], [-3.84, 2.89, 11.54], [-4.83, -2.39, 12.0], [-2.37, 1.99, 12.0], [-5.75, 1.09, 12.59], [-0.96, 1.09, 12.59], [-4.31, -0.97, 12.99], [-1.91, 3.41, 12.99], [-5.75, -3.03, 13.39], [-3.35, 1.35, 13.39], [-7.19, -3.93, 13.97], [-4.8, 0.45, 13.97], [-1.44, -0.45, 14.56], [-6.24, -0.45, 14.56], [-5.28, 1.87, 14.96], [-7.68, -2.51, 14.96], [-3.84, -0.19, 15.36], [-8.63, -0.19, 15.36], [-2.4, -1.09, 15.94], [-7.19, -1.09, 15.94], [-3.35, 2.4, 16.53], [-5.75, -1.99, 16.53], [-1.91, 0.34, 16.93], [-6.71, 0.34, 16.93], [-3.35, -1.72, 17.33], [-8.15, -1.72, 17.33], [-4.8, -2.62, 17.92], [-2.4, 1.76, 17.92], [-6.24, -3.52, 18.5], [-3.84, 0.86, 18.5], [-2.88, 3.19, 18.9], [-5.28, -1.2, 18.9], [-1.44, 1.13, 19.3], [-6.24, 1.13, 19.3], [-7.19, -4.16, 19.89], [-4.8, 0.23, 19.89], [-8.15, -0.68, 20.47], [-3.35, -0.68, 20.47], [-6.71, -2.74, 20.87], [-4.31, 1.65, 20.87], [-0.97, -0.41, 21.28], [-5.74, -0.43, 21.26], [-2.41, -1.32, 21.85], [-7.19, -1.31, 21.87], [-3.78, -2.29, 22.5], [-1.49, 2.22, 22.39], [-7.56, 0.11, 22.91], [-2.97, 0.12, 22.79], [-6.22, -1.98, 23.23], [-3.86, 2.45, 23.26], [-4.77, -2.8, 23.92], [-2.43, 1.52, 23.76], [-5.82, 0.75, 24.89], [-0.95, 0.59, 24.11], [-4.28, -1.28, 24.74], [-1.83, 2.88, 24.78], [-8.23, 0.83, 25.16], [-3.28, 0.92, 25.26], [-0.16, -0.08, 25.52], [-4.65, 0.07, 26.07], [-1.62, -0.99, 25.99], [-5.32, -1.41, 26.76], [-7.72, -3.17, 26.62], [-5.48, -0.54, 38.22], [-5.95, -2.52, 38.11], [-4.28, -2.64, 36.86], [-7.1, -0.46, 36.86], [-5.48, -0.47, 35.4], [-5.87, -2.66, 35.39], [-6.67, 1.73, 33.95], [-7.07, -0.47, 33.94], [-5.47, -0.47, 32.49], [-5.87, -2.66, 32.5], [-6.67, 1.73, 31.04], [-7.06, -0.46, 31.04], [-5.46, -0.46, 29.59], [-5.87, -2.62, 29.62], [-6.69, 1.68, 28.18], [-7.15, -0.29, 28.37], [-7.87, -2.0, 38.22], [-1.15, 0.4, 38.11], [-6.68, -4.1, 36.86], [-2.3, 2.46, 36.86], [-7.88, -1.93, 35.4], [-1.07, 0.26, 35.39], [-9.07, 0.27, 33.95], [-2.27, 2.45, 33.94], [-7.87, -1.93, 32.48], [-1.08, 0.26, 32.49], [-6.68, -4.11, 31.04], [-2.28, 2.45, 31.03], [-7.87, -1.91, 29.6], [-1.13, 0.24, 29.59], [-9.06, 0.22, 28.25], [-2.32, 2.65, 28.31], [-3.08, 0.92, 38.22], [-3.55, -1.06, 38.11], [-1.88, -1.18, 36.86], [-4.7, 1.0, 36.86], [-3.08, 0.99, 35.4], [-3.47, -1.2, 35.39], [-4.27, 3.19, 33.95], [-4.67, 0.99, 33.94], [-3.08, 1.0, 32.48], [-3.47, -1.2, 32.49], [-4.28, 3.19, 31.04], [-4.66, 0.99, 31.02], [-3.09, 1.02, 29.52], [-3.46, -1.22, 29.54], [-4.28, 3.17, 28.14], [-4.71, 1.05, 28.04]], "largest_force_eV_per_A": 0.15}, "notes_on_the_results": {"warnings": ["AlF₃'s bare levels, and so the dipole, are those of its partly filled plane, and may be far from a real surface's. So may the line-up, where the crystals hardly bond.", "Alone, the slab of AlF₃ has rearranged, moving an atom of F by 1.6 Å. Its bare levels are that slab's, and the work is measured against it."]}, "run_times": ["structure search with the learned potential PET-MAD and D3 (128 atoms): 599 s on 16 vCPUs (AMD EPYC).", "r²SCAN+rVV10 potentials and edges of a bulk crystal in our DFT code (8 atoms): 9 s on 16 vCPUs (AMD EPYC).", "HSE06 band edges of a bulk crystal in our DFT code (8 atoms): 10 s on 16 vCPUs (Intel Xeon).", "r²SCAN+rVV10 relaxation of a slab in our DFT code, 3 runs (48 to 128 atoms): 54 to 281 s each on 16 vCPUs (AMD EPYC, Intel Xeon).", "r²SCAN+rVV10 single point of a slab in our DFT code, 3 runs (48 to 128 atoms): 36 to 125 s each on 16 vCPUs (AMD EPYC, Intel Xeon)."]}